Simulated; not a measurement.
{"step": "SiHCH3* → SiCH3* + H*", "face": "Mo(110)", "method": "r²SCAN+rVV10 single points in two plane-wave PAW programs, our DFT code and VASP 6.6.1 (at 600 eV, mostly on its GW or hard potentials, with real-space projectors and from a rough start in RPBE), on a saddle and the minima on its two sides, as rev-vdW-DF2 made them from a learned potential's path. They share the slab of 64 atoms, the k-mesh and the smearing. Both values are without spin, so that they can be compared. rev-vdW-DF2 found no moment at the saddle, though r²SCAN may have a lower, magnetic state. The minima needn't be the lowest states of the reactants and products, and a star marks what is adsorbed. This tests the programs, and says nothing of the functional's own error.", "bonded": {"before": "Si to 4 Mo; H to 1 Mo", "top": "Si to 4 Mo; H to 1 Mo", "after": "Si to 4 Mo; H to 3 Mo"}, "top_above_the_minimum_before_it_eV": {"our DFT code": 0.146, "VASP": 0.144, "difference": "0.002 eV, 1.4% of their mean size"}, "top_above_the_minimum_after_it_eV": {"our DFT code": 0.479, "VASP": 0.48, "difference": "0.001 eV, 0.2% of their mean size"}, "run_times": ["r²SCAN+rVV10 single point on a slab in our DFT code, with a search for lower electronic states, 3 runs (70 atoms): 168 to 272 s each on 16 vCPUs (AMD EPYC, Intel Xeon)."]}